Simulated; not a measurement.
{"title": "The binding of F–O pairs in NiAl", "host": {"structure": "CsCl type", "space_group": "Pm-3m (221)", "sites_in_the_supercell": 108, "its_shortest_side_Å": 12.1}, "method": "Plane-wave PAW DFT in VASP 6.6.1, at 0 K and with no zero-point energy, in one periodic supercell of the ideal crystal. The learned potential PET-MAD proposed starts, and r²SCAN relaxed them. PBEsol and RPBE are single points on those structures, scaled to each one's own volume, and might themselves prefer others. All three share r²SCAN's corrections for a denser k-mesh and for elastic images. Relaxations were at a fixed lattice, at 420 eV on a 2×2×2 Γ-centred mesh. The pairs' began shaken, and any symmetry that they nearly ended with was then made exact. The guests' values are from final single points at 500 eV, on a 4×4×4 Γ-centred mesh, with Gaussian smearing of 0.2 eV extrapolated to none. The denser mesh is 6×6×6 Γ-centred, with r²SCAN's density held, so VASP warns of its stress and forces, which aren't used. The potential relaxed 63 placings of the pair, and r²SCAN 6 of those: the nearest few, and the potential's lowest. So a lower form, or a bound one further apart, can have been missed. Sites are compared without the correction for images, with each of the host's elements equally far under its pure form, and another composition can favour another site. No run with a guest had spin.", "definitions": "A binding energy is the total energy of the two lone guests' cells, less that of the pair's cell and the perfect one, so it's positive where they attract. It's corrected for each cell's elastic energy with its periodic images, by point dipoles in an anisotropic continuum, from r²SCAN's stresses and stiffness in all three methods. Each guest is on the site that r²SCAN found lowest for it alone, of those listed as tried, and may shift in a pair. Only the lowest place of each sort is given, and another, such as a second kind of void, can lie within 0.03 eV. The host lacks only the atoms that the guests replace. No further vacancy, antisite or third guest takes part, and nothing precipitates, though any of those may lie far lower. Spins are collinear, with no spin–orbit coupling. A relaxation volume is that by which the free crystal would swell, and a moment is that in the atom's own sphere. A guest's neighbours are the host's atoms up to 0.35 Å beyond its nearest. A lone guest's offset of under 0.1 Å from its site may only be left from a shaken start.", "lab_check": "Pairs in compounds haven't been checked against measurements.", "known_errors": "The cell's size is probably the largest error. Going from 108 to 256 atoms moved r²SCAN's binding energy of the closest pair by 0.004 eV (2%) for Al–Al in Cu and 0.005 (10%) for Cu–Cu in Al, but by 0.08 (48%) for Ti–O in Al, whose greatest fell by 0.06 (60%). So one of under about 0.1 eV may be the cell's, even where the methods agree. Relaxing at the coarser settings can leave 0.02 eV, which is 20% of a weak binding of 0.1 eV. In five cases, denser meshes moved r²SCAN's by up to 0.024 eV (at most 14% of a case's largest), and the other two methods', with the shared correction, by up to 0.04 (at most 42%). In two, a higher cutoff with harder datasets moved them by up to 0.008 eV (5%). Those tests moved a lone guest's relaxation volume by up to 1.3 Å³ (20%). A harder search with the same potential, from another seed, found no lower pair in 6 of 6 cases. All these tests were in Al or Cu, but for one of the self-consistent mesh in Mo. Halving the smearing moves a binding energy by 0.005 eV on average (5% of a weak one), and by up to 0.025. No second code has repeated these values.", "host's_volume_per_atom_Å³": {"r²SCAN": 11.72, "PBEsol": 11.73, "RPBE": 12.4}, "lone_guests_in_r²SCAN": {"F": {"site": "off-centre in a vacancy of Ni", "other_sites_tried_eV_above_it": {"off-centre in a vacancy of Al": 1.9, "between the sites": 1.59}, "neighbours_Å": "2 Al at 1.92", "off_its_site_Å": 0.74, "Bader_charge": -1.01, "relaxation_volume_Å³": 3.1, "principal_elastic_dipoles_eV": [1.2, 2.8, 6.4]}, "O": {"site": "off-centre in a vacancy of Ni", "other_sites_tried_eV_above_it": {"off-centre in a vacancy of Al": 2.43, "between the sites": 1.11}, "neighbours_Å": "4 Al at 1.98, 1 Ni at 1.98", "off_its_site_Å": 1.17, "Bader_charge": -1.71, "relaxation_volume_Å³": 0.8, "principal_elastic_dipoles_eV": [0.3, 0.3, 2.2]}}, "pairs": [{"distance_Å": 2.35, "binding_energy_eV": {"r²SCAN": 1.013, "PBEsol": 0.856, "RPBE": 0.835}, "of_which_the_corrections_eV": {"for_images": 0.004, "to_the_densest_mesh": 0.003}, "r²SCAN": {"their_sites'_distance_Å": 2.86, "shared_neighbours": 0, "change_in_relaxation_volume_Å³": -1.0, "host's_largest_move_Å": 0.33, "F": {"neighbours_Å": "2 Al at 1.87", "off_its_site_Å": 1.12, "Bader_charge": -1.01}, "O": {"neighbours_Å": "2 Al at 1.95, 1 Ni at 1.96, 2 Al at 2.02", "off_its_site_Å": 1.24, "Bader_charge": -1.69}}}, {"distance_Å": 2.39, "binding_energy_eV": {"r²SCAN": 0.546, "PBEsol": 0.439, "RPBE": 0.458}, "of_which_the_corrections_eV": {"for_images": 0.006, "to_the_densest_mesh": -0.002}, "r²SCAN": {"their_sites'_distance_Å": 4.05, "shared_neighbours": 2, "change_in_relaxation_volume_Å³": 0.7, "host's_largest_move_Å": 0.39, "F": {"neighbours_Å": "2 Al at 1.89", "off_its_site_Å": 0.86, "Bader_charge": -0.99}, "O": {"neighbours_Å": "2 Al at 1.92, 1 Ni at 2.02, 2 Al at 2.04", "off_its_site_Å": 1.22, "Bader_charge": -1.69}}}, {"distance_Å": 2.4, "binding_energy_eV": {"r²SCAN": 1.154, "PBEsol": 0.961, "RPBE": 0.975}, "of_which_the_corrections_eV": {"for_images": -0.002, "to_the_densest_mesh": -0.016}, "r²SCAN": {"their_sites'_distance_Å": 2.86, "shared_neighbours": 0, "change_in_relaxation_volume_Å³": -1.5, "host's_largest_move_Å": 0.26, "F": {"neighbours_Å": "2 Al at 1.87", "off_its_site_Å": 0.97, "Bader_charge": -1.0}, "O": {"neighbours_Å": "2 Al at 1.92, 2 Al at 1.93", "off_its_site_Å": 1.33, "Bader_charge": -1.78}}}, {"distance_Å": 2.57, "binding_energy_eV": {"r²SCAN": 1.189, "PBEsol": 1.05, "RPBE": 0.989}, "of_which_the_corrections_eV": {"for_images": -0.005, "to_the_densest_mesh": 0.002}, "r²SCAN": {"their_sites'_distance_Å": 2.86, "shared_neighbours": 0, "change_in_relaxation_volume_Å³": -2.6, "host's_largest_move_Å": 0.28, "F": {"neighbours_Å": "1 Al at 2.00, 2 Al at 2.06, 1 Al at 2.13", "off_its_site_Å": 1.45, "Bader_charge": -1.04}, "O": {"neighbours_Å": "1 Al at 1.97, 3 Al at 1.98, 1 Ni at 1.98", "off_its_site_Å": 1.16, "Bader_charge": -1.7}}}, {"distance_Å": 4.52, "binding_energy_eV": {"r²SCAN": 0.191, "PBEsol": 0.176, "RPBE": 0.178}, "of_which_the_corrections_eV": {"for_images": 0.003, "to_the_densest_mesh": 0.001}, "r²SCAN": {"their_sites'_distance_Å": 4.96, "shared_neighbours": 0, "change_in_relaxation_volume_Å³": 0.0, "host's_largest_move_Å": 0.29, "F": {"neighbours_Å": "1 Al at 1.91, 1 Al at 1.95", "off_its_site_Å": 0.75, "Bader_charge": -1.0}, "O": {"neighbours_Å": "1 Al at 1.95, 1 Al at 1.96, 1 Al at 1.98, 1 Al at 1.99, 1 Ni at 1.99", "off_its_site_Å": 1.16, "Bader_charge": -1.72}}}, {"distance_Å": 4.7, "binding_energy_eV": {"r²SCAN": -0.387, "PBEsol": -0.345, "RPBE": -0.327}, "of_which_the_corrections_eV": {"for_images": 0.003, "to_the_densest_mesh": 0.005}, "r²SCAN": {"their_sites'_distance_Å": 2.86, "shared_neighbours": 0, "change_in_relaxation_volume_Å³": 0.9, "host's_largest_move_Å": 0.31, "F": {"neighbours_Å": "2 Al at 1.91", "off_its_site_Å": 0.79, "Bader_charge": -1.01}, "O": {"neighbours_Å": "1 Ni at 1.97, 4 Al at 1.97", "off_its_site_Å": 1.2, "Bader_charge": -1.71}}}], "greatest_binding_energy_of_these_eV": {"r²SCAN": 1.189, "PBEsol": 1.05, "RPBE": 0.989}, "the_methods'_agreement": {"r²SCAN's_lowest_form_within_0.15_Å_of_the_closest": "attracts in r²SCAN, PBEsol and RPBE", "each_method's_lowest_form": "attracts in r²SCAN, PBEsol and RPBE", "methods_that_prefer_another_form_than_r²SCAN's_by_over_0.02_eV": "none"}, "pairing_constant": {"about": "The number of pairs over the product of the lone guests' numbers, all three counted per host atom, in a dilute solution at equilibrium. It's summed over the listed forms that bind, each by its number of orientations, and has no vibrational or magnetic entropy, so it's good only to an order of magnitude at best. It's less sure where a lone guest rattles on its site, as F does in Cu, whose 24 orientations could as well count as one. The guests may not move fast enough to reach it.", "log10_at_100_°C": {"r²SCAN": 15.7, "PBEsol": 13.5, "RPBE": 13.1}, "log10_at_400_°C": {"r²SCAN": 8.7, "PBEsol": 7.4, "RPBE": 7.3}}, "atoms_near_r²SCAN's_lowest_pair_Å": "F 0.00 0.00 0.00; O 0.04 0.04 -2.57; Al -1.35 -1.35 -2.79; Al -1.35 1.43 -2.79; Al 1.43 -1.35 -2.79; Ni 0.04 0.04 -4.55; Al 1.43 1.43 -2.79; Al -1.41 -1.41 0.05; Al 1.50 -1.41 0.05; Al -1.41 1.50 0.05; Al 1.51 1.51 0.05; Ni 0.04 -2.90 -1.38; Ni -2.90 0.04 -1.38; Ni 2.98 0.04 -1.38; Ni 0.04 2.98 -1.38; Ni 0.04 -2.87 1.43; Ni -2.87 0.04 1.43; Ni 2.94 0.04 1.42; Ni 0.04 2.94 1.42; Ni -2.81 0.04 -4.24; Ni 0.04 -2.81 -4.24; Ni 0.04 2.89 -4.24; Ni 2.89 0.04 -4.24", "doubts": ["Each guest replaces an atom of its own. The two weren't tried in place of a single atom, which may be lower.", "Some of these results are doubtful; see the notes after them."], "notes_on_the_results": {"doubts": ["Alone, F and O are each in effect an interstitial bound to a vacancy, so part of a binding may be to the vacancy.", "r²SCAN's binding energy is still -0.39 eV in the farthest form, so further shells, and the guests' periodic images, may matter too."]}, "run_times": ["a reference's energy against its size, by r²SCAN in VASP, 3 runs (2 to 4 atoms): 86 to 297 s each on 32 vCPUs (AMD EPYC).", "a reference's energy against its size, by PBEsol in VASP (2 atoms): 44 s on 32 vCPUs (AMD EPYC).", "a reference's energy against its size, by RPBE in VASP (2 atoms): 51 s on 32 vCPUs (AMD EPYC).", "a relaxation by r²SCAN at the quick settings, in VASP, 25 runs (108 to 109 atoms): 941 to 8,487 s each on 32 vCPUs (AMD EPYC, Intel Xeon).", "the strained host, for its stiffness, by r²SCAN in VASP, 6 runs (2 atoms): 2,172 to 2,793 s each on 32 vCPUs (AMD EPYC, Intel Xeon).", "tests of the perfect cell for a distortion and a moment, by r²SCAN in VASP (108 atoms): 7,415 s on 32 vCPUs (AMD EPYC).", "a single point by r²SCAN at the final settings, and on a denser mesh with its density held, in VASP, 16 runs (108 to 109 atoms): 1,847 to 14,886 s each on 32 vCPUs (AMD EPYC, Intel Xeon).", "a search with the learned potential PET-MAD, 13 runs: 47 to 370 s each on 8 vCPUs (AMD EPYC, Intel Xeon).", "a single point by PBEsol at the final settings, in VASP, 9 runs (108 atoms): 435 to 2,586 s each on 32 vCPUs (AMD EPYC, Intel Xeon).", "a single point by RPBE at the final settings, in VASP, 9 runs (108 atoms): 656 to 3,918 s each on 32 vCPUs (AMD EPYC, Intel Xeon)."]}